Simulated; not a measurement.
{"series": "Selective deposition: each precursor on a layer of Hthd [2,2,6,6-tetramethyl-3,5-heptanedione (enol)] on amorphous HfO₂ with 6.7 OH per nm²", "what_changes": "the precursor", "about": "These values are gathered from the members' own records, and the series may have further members that aren't given here. A pair of members is compared in the methods that have both. The methods disagree on it if two put it in opposite orders, each by more than any stated margin, and it's otherwise too close to tell if one is within that margin. Signs are counted likewise. A percentage is null where the mean size is within the margin. Agreement between methods doesn't show that they're right.", "quantities": [{"quantity": "the whole precursor's adsorption energy on the full layer, in eV", "methods_and_checks": ["Plane-wave PAW DFT on slabs in the DFT code. Learned potentials proposed the structures, r²SCAN+rVV10 converged them, and any other method is a single point on those. Energies have no zero-point terms. Each member has the fastest of its searched reactions, by transition-state theory at 250 °C and 10 Pa, so the sort can change along the series. A product can fall back until its by-product leaves, or until a further step uses it up, which is assumed to take a second. An H atom that splits off an arriving molecule on a metal is assumed not to return. The layer is one packing in a small periodic cell, on an ideal slab, and a missing molecule repeats in every cell. A real layer has a range of gaps, and boundaries and dirt, and can spread aside to make room. A co-reactant can also change it, as by hydrolysing a silane's remaining ligands. So these numbers don't say whether a real film grows. No barrier in a layer has been checked against a measurement. Forty cases on layers were searched again, from another seed and with twice the effort. In r²SCAN+rVV10, 76 bound states moved by 0.06 eV on average (5% of the binding), and three were lower by 0.2 to 0.9 eV. 126 reactions' tops moved by 0.15 eV (13% of their mean distance from the gas's level): 12 were lower by 0.2 to 1.3 eV, and 14 higher by 0.2 to 1.0. So the fastest rate at 250 °C moved over a hundredfold on 17 of 75 faces. Both searches share their potentials and their rules for sites, and can miss the same path. These are calculated steps on ideal slabs, and no forecast of whether or where a film grows, even where the methods agree. A rule that we built on such steps called 22 of 50 published cases of selective deposition rightly (44%), where always saying “no selectivity” gets 25."], "members": [{"member": "Hf(NMe₂)₄ [tetrakis(dimethylamido)hafnium]", "r²SCAN+rVV10": -0.65, "rev-vdW-DF2": -0.57, "optB88-vdW": -0.92, "HSE06-D3(BJ)": -0.7, "ωB97M-V": -0.76}, {"member": "HfCl₄ [hafnium tetrachloride]", "r²SCAN+rVV10": -0.43, "rev-vdW-DF2": -0.35, "optB88-vdW": -0.59, "HSE06-D3(BJ)": -0.6, "ωB97M-V": -0.54}]}, {"quantity": "the energy of the fastest reaction's top on the full layer, from the reactants, in eV"}, {"quantity": "the whole precursor's adsorption energy on the layer with one molecule missing, in eV", "methods_and_checks": ["Plane-wave PAW DFT on slabs in the DFT code. Learned potentials proposed the structures, r²SCAN+rVV10 converged them, and any other method is a single point on those. Energies have no zero-point terms. Each member has the fastest of its searched reactions, by transition-state theory at 250 °C and 10 Pa, so the sort can change along the series. A product can fall back until its by-product leaves, or until a further step uses it up, which is assumed to take a second. An H atom that splits off an arriving molecule on a metal is assumed not to return. The layer is one packing in a small periodic cell, on an ideal slab, and a missing molecule repeats in every cell. A real layer has a range of gaps, and boundaries and dirt, and can spread aside to make room. A co-reactant can also change it, as by hydrolysing a silane's remaining ligands. So these numbers don't say whether a real film grows. No barrier in a layer has been checked against a measurement. Forty cases on layers were searched again, from another seed and with twice the effort. In r²SCAN+rVV10, 76 bound states moved by 0.06 eV on average (5% of the binding), and three were lower by 0.2 to 0.9 eV. 126 reactions' tops moved by 0.15 eV (13% of their mean distance from the gas's level): 12 were lower by 0.2 to 1.3 eV, and 14 higher by 0.2 to 1.0. So the fastest rate at 250 °C moved over a hundredfold on 17 of 75 faces. Both searches share their potentials and their rules for sites, and can miss the same path. These are calculated steps on ideal slabs, and no forecast of whether or where a film grows, even where the methods agree. A rule that we built on such steps called 22 of 50 published cases of selective deposition rightly (44%), where always saying “no selectivity” gets 25."], "members": [{"member": "Hf(NMe₂)₄ [tetrakis(dimethylamido)hafnium]", "note": "It binds more strongly beyond a barrier to its entry.", "r²SCAN+rVV10": -1.13, "rev-vdW-DF2": -0.95, "optB88-vdW": -1.44, "HSE06-D3(BJ)": -1.31, "ωB97M-V": -1.25}, {"member": "HfCl₄ [hafnium tetrachloride]", "r²SCAN+rVV10": -2.67, "rev-vdW-DF2": -2.17, "optB88-vdW": -2.49, "HSE06-D3(BJ)": -3.01, "ωB97M-V": -2.96}]}, {"quantity": "the energy of the fastest reaction's top on the layer with one molecule missing, from the reactants, in eV"}]}